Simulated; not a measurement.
{"material": "amorphous Si₃₇Sr₃₅Al₁₉Ti₉ oxide", "family": "silicate, aluminate and oxynitride glasses", "design": {"Al": 19, "Mg": 0, "Sr": 35, "La": 0, "Y": 0, "Sc": 0, "Ta": 0, "Ti": 9, "nitrogen": 0}, "nominal_atomic_percent": {"Si": 14.48, "Sr": 13.7, "Al": 7.44, "Ti": 3.52, "O": 60.86}, "method": "One small cell of this glass, which a learned potential quenched from the melt. r²SCAN in the DFT code relaxed the atoms without spin, in a cell whose volume the potential had set, and HSE06 was run on the result. A gap lies between a cell's highest filled and lowest empty levels at Γ, so tail and defect states count. The formation energy is from the elements' crystals and O₂ and N₂ molecules, with no correction. The quench is many orders of magnitude faster than any real melt's, and the glass has no hydrogen or pores, so a deposited film may be denser or lighter. This composition may crystallise or unmix when it is really melted.", "check_against_measurements": "None of these values has been checked against measurements.", "atoms_in_the_cell": {"Al": 6, "O": 48, "Si": 12, "Sr": 11, "Ti": 2}, "shows_crystalline_order": false, "formation_energy_ev_per_atom": -3.165, "r2scan_gap_ev": 4.611, "hse06_gap_ev": 5.695, "relaxation": {"converged": true, "steps": 7, "energy_change_ev": -0.1, "largest_force_left_ev_per_angstrom": 0.04}, "structure_from_the_learned_potential": {"cubic_cell_side_angstrom": 10.517, "positions_angstrom": {"Al": [[4.001, 4.149, 0.451], [9.599, 10.392, 3.359], [10.227, 0.828, 0.898], [7.269, 2.786, 7.868], [1.265, 3.704, 7.389], [0.955, 7.668, 3.863]], "O": [[4.612, 8.434, 6.693], [9.665, 6.647, 5.829], [8.88, 5.293, 1.496], [3.018, 3.623, 6.997], [0.096, 6.714, 2.704], [3.202, 0.295, 2.322], [2.872, 0.932, 4.914], [5.52, 0.658, 0.055], [1.667, 6.911, 5.301], [5.408, 7.735, 1.553], [7.965, 9.05, 6.261], [7.614, 9.572, 10.398], [4.598, 4.825, 3.973], [4.008, 3.301, 9.423], [4.994, 9.939, 4.116], [5.483, 3.774, 1.289], [0.323, 3.058, 5.996], [0.209, 2.501, 0.857], [5.046, 5.155, 7.949], [4.881, 1.918, 3.512], [6.319, 6.074, 10.22], [2.105, 0.331, 8.291], [0.939, 5.408, 7.487], [3.775, 5.899, 0.323], [10.053, 7.266, 0.12], [2.723, 3.283, 1.289], [10.278, 0.686, 7.136], [0.925, 5.081, 0.684], [0.82, 2.62, 8.661], [4.62, 7.893, 9.383], [7.352, 3.423, 3.301], [8.278, 2.327, 6.509], [2.336, 8.473, 3.154], [2.341, 9.166, 0.499], [10.386, 0.314, 9.743], [0.792, 3.881, 3.054], [5.571, 2.647, 7.313], [7.482, 6.868, 4.129], [8.129, 9.341, 3.415], [7.488, 1.499, 9.074], [0.747, 7.986, 7.57], [8.819, 0.826, 1.898], [9.614, 1.128, 4.589], [10.382, 8.953, 4.38], [0.597, 10.328, 2.137], [7.491, 4.413, 8.555], [6.15, 9.815, 8.279], [6.716, 7.15, 7.961]], "Si": [[3.935, 0.598, 3.778], [9.762, 1.806, 6.023], [2.109, 9.593, 2.003], [0.609, 6.712, 6.567], [4.389, 3.637, 7.88], [6.448, 5.654, 8.625], [0.672, 1.013, 8.49], [1.142, 3.645, 1.516], [10.255, 6.091, 1.219], [4.997, 6.972, 0.214], [6.7, 0.145, 9.627], [5.486, 8.304, 8.016]], "Sr": [[3.245, 1.022, 10.306], [6.477, 0.044, 2.16], [4.938, 7.321, 4.185], [7.832, 7.581, 1.569], [1.874, 7.211, 9.671], [9.109, 8.797, 8.535], [2.302, 9.527, 6.315], [2.6, 3.378, 4.522], [6.413, 0.327, 5.956], [9.202, 4.755, 4.102], [7.968, 3.227, 0.778]], "Ti": [[5.611, 3.617, 3.118], [8.576, 8.114, 4.906]]}}, "structure_relaxed_by_dft": {"cubic_cell_side_angstrom": 10.517, "positions_angstrom": {"Al": [[4.019, 4.163, 0.468], [9.616, 10.389, 3.375], [10.251, 0.846, 0.926], [7.244, 2.781, 7.854], [1.244, 3.71, 7.396], [0.952, 7.676, 3.862]], "O": [[4.57, 8.404, 6.704], [9.672, 6.656, 5.816], [8.907, 5.272, 1.507], [2.999, 3.606, 7.001], [0.07, 6.731, 2.705], [3.233, 0.269, 2.301], [2.851, 0.903, 4.882], [5.538, 0.67, 0.043], [1.67, 6.924, 5.303], [5.422, 7.753, 1.553], [7.938, 9.031, 6.249], [7.606, 9.561, 10.358], [4.647, 4.815, 3.938], [3.994, 3.321, 9.433], [4.994, 9.9, 4.12], [5.524, 3.752, 1.258], [0.303, 3.066, 6.008], [0.26, 2.508, 0.9], [5.006, 5.17, 7.935], [4.889, 1.882, 3.526], [6.295, 6.069, 10.208], [2.11, 0.34, 8.295], [0.949, 5.418, 7.478], [3.776, 5.916, 0.343], [10.055, 7.256, 0.124], [2.759, 3.308, 1.348], [10.266, 0.699, 7.161], [0.952, 5.096, 0.703], [0.815, 2.629, 8.674], [4.626, 7.917, 9.403], [7.351, 3.455, 3.289], [8.26, 2.335, 6.494], [2.336, 8.477, 3.153], [2.328, 9.175, 0.489], [10.412, 0.336, 9.769], [0.816, 3.912, 3.086], [5.542, 2.658, 7.317], [7.478, 6.894, 4.109], [8.153, 9.34, 3.421], [7.488, 1.473, 9.022], [0.744, 7.982, 7.574], [8.82, 0.855, 1.901], [9.617, 1.127, 4.607], [10.396, 8.961, 4.406], [0.608, 10.325, 2.149], [7.456, 4.418, 8.519], [6.103, 9.828, 8.254], [6.684, 7.15, 7.953]], "Si": [[3.935, 0.557, 3.775], [9.751, 1.808, 6.035], [2.117, 9.588, 1.996], [0.61, 6.718, 6.56], [4.36, 3.643, 7.887], [6.414, 5.657, 8.613], [0.677, 1.025, 8.504], [1.176, 3.669, 1.551], [10.267, 6.089, 1.221], [4.998, 6.986, 0.222], [6.694, 0.141, 9.599], [5.458, 8.306, 8.014]], "Sr": [[3.252, 1.022, 10.325], [6.468, 10.491, 2.122], [4.944, 7.285, 4.207], [7.846, 7.548, 1.582], [1.861, 7.213, 9.675], [9.121, 8.805, 8.512], [2.253, 9.541, 6.294], [2.631, 3.364, 4.515], [6.427, 0.308, 5.917], [9.196, 4.776, 4.093], [7.989, 3.209, 0.825]], "Ti": [[5.617, 3.584, 3.09], [8.577, 8.106, 4.894]]}}, "run_times": ["a learned potential's quench at 7 K/ps in LAMMPS, 4 melts to a run, 4 runs (401 atoms): 2,803 to 3,144 s each on 4 vCPUs (AMD EPYC, Intel Xeon).", "a learned potential's quench of 6 small cells in LAMMPS (82 atoms): 303 s on 4 vCPUs (AMD EPYC).", "r²SCAN relaxation, 6 runs (79 to 82 atoms): 33 to 73 s each on 16 vCPUs (AMD EPYC, Intel Xeon).", "r²SCAN single point, 6 runs (79 to 82 atoms): 6 to 11 s each on 16 vCPUs (AMD EPYC).", "HSE06 single point, 6 runs (79 to 82 atoms): 14 to 29 s each on 16 vCPUs (AMD EPYC, Intel Xeon)."]}